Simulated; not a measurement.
{"material": "amorphous Si₉₀Y₁₀ oxynitride with 17% N", "family": "silicate, aluminate and oxynitride glasses", "design": {"Al": 0, "Mg": 0, "Sr": 0, "La": 0, "Y": 10, "Sc": 0, "Ta": 0, "Ti": 0, "nitrogen": 17}, "nominal_atomic_percent": {"Si": 32.17, "Y": 3.58, "O": 53.33, "N": 10.92}, "method": "One small cell of this glass, which a learned potential quenched from the melt. r²SCAN in the DFT code relaxed the atoms without spin, in a cell whose volume the potential had set, and HSE06 was run on the result. A gap lies between a cell's highest filled and lowest empty levels at Γ, so tail and defect states count. The formation energy is from the elements' crystals and O₂ and N₂ molecules, with no correction. The quench is many orders of magnitude faster than any real melt's, and the glass has no hydrogen or pores, so a deposited film may be denser or lighter. This composition may crystallise, unmix or lose nitrogen when it is really melted.", "check_against_measurements": "None of these values has been checked against measurements.", "atoms_in_the_cell": {"N": 9, "O": 43, "Si": 26, "Y": 3}, "shows_crystalline_order": false, "formation_energy_ev_per_atom": -2.59, "r2scan_gap_ev": 3.42, "hse06_gap_ev": 4.345, "relaxation": {"converged": true, "steps": 10, "energy_change_ev": -0.153, "largest_force_left_ev_per_angstrom": 0.037}, "structure_from_the_learned_potential": {"cubic_cell_side_angstrom": 10.406, "positions_angstrom": {"N": [[5.292, 10.086, 9.325], [10.19, 2.474, 2.881], [7.3, 9.256, 7.526], [1.028, 8.621, 5.206], [8.502, 4.585, 4.438], [8.789, 9.019, 5.219], [3.357, 4.038, 6.25], [8.727, 1.931, 5.761], [8.661, 0.628, 1.765]], "O": [[0.532, 4.82, 9.583], [0.638, 4.243, 5.674], [8.132, 4.815, 9.139], [6.836, 0.172, 4.778], [2.541, 6.338, 8.701], [5.399, 4.616, 8.272], [2.486, 2.785, 1.904], [7.319, 3.842, 6.799], [6.094, 8.162, 5.44], [7.026, 6.353, 7.242], [5.5, 1.32, 2.724], [5.014, 3.721, 1.702], [2.948, 3.804, 8.908], [5.525, 8.906, 1.393], [2.815, 6.613, 4.982], [7.305, 1.568, 8.301], [0.376, 9.334, 1.204], [9.376, 3.056, 0.317], [2.717, 8.953, 7.659], [2.084, 2.556, 4.355], [1.715, 1.829, 6.753], [1.565, 0.431, 3.013], [9.737, 6.489, 5.974], [9.593, 0.431, 7.706], [2.142, 8.182, 2.824], [7.451, 3.014, 1.99], [5.207, 5.77, 5.385], [4.947, 7.628, 7.739], [0.528, 6.167, 3.788], [2.807, 5.085, 0.758], [4.343, 0.813, 5.135], [6.684, 7.73, 9.801], [9.916, 8.325, 7.624], [6.371, 2.802, 4.617], [8.891, 9.533, 9.787], [8.207, 8.412, 1.521], [3.078, 10.007, 1.06], [5.865, 1.935, 0.068], [9.631, 2.963, 8.159], [3.784, 8.067, 9.994], [4.722, 2.107, 8.034], [6.523, 6.449, 1.807], [3.682, 4.761, 3.445]], "Si": [[10.013, 5.293, 4.904], [5.828, 1.322, 8.965], [3.658, 5.237, 5.034], [1.401, 2.118, 2.962], [6.999, 4.885, 7.959], [4.135, 3.634, 7.812], [9.017, 2.281, 1.693], [8.748, 1.792, 7.449], [9.542, 3.957, 9.406], [5.974, 2.37, 1.592], [3.305, 7.754, 8.497], [2.162, 5.021, 9.624], [4.402, 9.386, 0.316], [1.587, 7.398, 4.186], [6.132, 8.732, 8.648], [5.66, 1.273, 4.376], [1.846, 3.144, 5.857], [8.94, 9.455, 8.194], [6.747, 7.84, 1.059], [7.856, 3.297, 5.361], [3.413, 4.119, 1.934], [9.156, 9.64, 0.981], [7.255, 9.281, 5.756], [5.795, 6.923, 6.398], [1.793, 9.549, 1.991], [10.003, 8.104, 5.978]], "Y": [[9.233, 0.508, 4.089], [6.613, 4.923, 3.183], [2.506, 10.371, 6.047]]}}, "structure_relaxed_by_dft": {"cubic_cell_side_angstrom": 10.406, "positions_angstrom": {"N": [[5.27, 10.089, 9.314], [10.183, 2.553, 2.894], [7.287, 9.246, 7.527], [0.986, 8.674, 5.209], [8.5, 4.624, 4.454], [8.753, 8.93, 5.229], [3.337, 4.034, 6.23], [8.778, 1.936, 5.733], [8.712, 0.636, 1.78]], "O": [[0.554, 4.79, 9.569], [0.668, 4.221, 5.593], [8.145, 4.825, 9.115], [6.858, 0.171, 4.798], [2.544, 6.328, 8.697], [5.409, 4.638, 8.211], [2.475, 2.798, 1.959], [7.367, 3.8, 6.81], [6.041, 8.175, 5.439], [7.047, 6.337, 7.181], [5.53, 1.313, 2.735], [5.014, 3.708, 1.714], [2.985, 3.798, 8.914], [5.506, 8.945, 1.394], [2.754, 6.624, 4.986], [7.314, 1.544, 8.293], [0.356, 9.278, 1.164], [9.367, 3.053, 0.302], [2.722, 8.924, 7.653], [2.041, 2.368, 4.427], [1.748, 1.867, 6.854], [1.461, 0.435, 2.938], [9.81, 6.454, 6.015], [9.585, 0.42, 7.672], [2.121, 8.213, 2.823], [7.458, 3.026, 1.981], [5.152, 5.792, 5.407], [4.952, 7.625, 7.757], [0.501, 6.208, 3.768], [2.806, 5.072, 0.764], [4.372, 0.831, 5.155], [6.668, 7.762, 9.827], [9.915, 8.318, 7.655], [6.412, 2.806, 4.61], [8.841, 9.58, 9.786], [8.197, 8.438, 1.539], [3.052, 10.01, 1.041], [5.882, 1.915, 0.074], [9.636, 2.964, 8.132], [3.795, 8.05, 10.007], [4.753, 2.122, 8.022], [6.511, 6.497, 1.837], [3.649, 4.759, 3.457]], "Si": [[10.038, 5.305, 4.889], [5.846, 1.32, 8.959], [3.616, 5.259, 5.036], [1.365, 2.126, 2.974], [7.026, 4.882, 7.923], [4.145, 3.636, 7.785], [9.047, 2.289, 1.698], [8.762, 1.789, 7.422], [9.548, 3.95, 9.391], [5.989, 2.364, 1.594], [3.299, 7.744, 8.506], [2.177, 5.008, 9.624], [4.375, 9.391, 0.314], [1.544, 7.447, 4.179], [6.127, 8.739, 8.655], [5.69, 1.272, 4.388], [1.838, 3.118, 5.866], [8.93, 9.459, 8.198], [6.74, 7.886, 1.084], [7.892, 3.296, 5.349], [3.412, 4.109, 1.948], [9.147, 9.651, 0.969], [7.235, 9.261, 5.756], [5.773, 6.928, 6.404], [1.752, 9.551, 1.957], [9.991, 8.081, 6.019]], "Y": [[9.335, 0.419, 4.112], [6.677, 4.922, 3.156], [2.522, 0.011, 6.081]]}}, "run_times": ["a learned potential's quench at 7 K/ps in LAMMPS, 4 melts to a run, 4 runs (400 atoms): 3,364 to 4,184 s each on 4 vCPUs (AMD EPYC).", "a learned potential's quench of 6 small cells in LAMMPS (81 atoms): 260 s on 4 vCPUs (AMD EPYC).", "r²SCAN relaxation, 6 runs (79 to 81 atoms): 20 to 115 s each on 16 vCPUs (AMD EPYC, Intel Xeon).", "r²SCAN single point, 6 runs (79 to 81 atoms): 6 to 20 s each on 16 vCPUs (AMD EPYC, Intel Xeon).", "HSE06 single point, 6 runs (79 to 81 atoms): 10 to 13 s each on 16 vCPUs (AMD EPYC)."]}